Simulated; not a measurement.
{"property": "how strain changes a point defect's energies", "host": "wurtzite GaN", "formula": "GaN", "defect": "Mg on a site of Ga paired with Zn on a site of Ga", "symbol": "Mg_Ga–Zn_Ga", "method": "Plane-wave PAW DFT, in a supercell of 300 sites with one k-point at Γ, Gaussian smearing of 0.01 eV and no symmetry, at 0 K and without vibrations, dispersion or spin–orbit coupling. Each charge starts from its own lowest site, structure and spin, which a search of many sites, rebonded shapes and random moves had found in r²SCAN and HSE06, without strain and with an older build. HSE06 relaxed the atoms to 0.005 eV/Å without strain, and to 0.01 at each strain of the series. DD-r²SCAN and r²SCAN each moved the atoms again, without strain. Each method has its own lattice and elastic constants, and its cutoff's middle is 510 eV in HSE06, 570 eV in DD-r²SCAN and 570 eV in r²SCAN. DD-r²SCAN is a dielectric-dependent global hybrid on r²SCAN, whose 18.4% of exact exchange is the inverse of r²SCAN's optical permittivity. G₀W₀ gives only the slope of the host's gap, on r²SCAN's orbitals and lattice and among 6×6×2 k-points, and warned that its gap or screening isn't converged. Each relaxed cell was searched for lower electronic states, with an open shell's net spin held. A strained one starts from the unstrained structure and magnetic order, so another form may come lower under strain. Dipoles come from the stress less the perfect supercell's, averaged over the defect's own symmetry. Charged formation energies have Kumagai and Oba's correction, with r²SCAN's static permittivity and its slope in the strain. Their dipoles take the band edge's own slope, in place of the program's estimated offset.", "known_error": "Against measurements, and as a share of their mean size, HSE06 missed the volumes of 12 dopants in Si, Ge, GaAs and diamond by 20% on average, the pressure shifts of 16 levels in Si, Ge, GaAs and InP by 19%, and the traceless dipoles of 6 defects in Si and diamond by 26%, with every clear sign right. Most of those levels' shifts are largely the band's own. No other host was checked, and so no oxide or nitride.", "definitions": "Strain and stress are positive in tension. The conventional cell's a lies along x and its b in the plane of x and y, and tensors are listed as xx, yy, zz, yz, xz and xy. The elastic dipole is minus the formation energy's slope in the strain, with the atoms' chemical potentials fixed. The relaxation volume is that energy's slope in the pressure, where 1 Å³ is 6.24 meV/GPa. It's the crystal's change of volume at a fixed number of sites. An atom's listed neighbours are only its nearest, and may leave out bonds that are over about a tenth longer. A charged defect's values depend on where its electrons go, and have the Fermi level tied to the valence band's top unless they name the conduction band. Where a strain splits either edge, dipoles and slopes take its mean, while the series takes the highest valence state and the lowest conduction one. Under biaxial strain the crystal is a film on the named plane with a free face, and under uniaxial stress a bar along the named direction with free sides, both by linear elasticity. Slopes are for the printed orientation under each equivalent plane or direction. The series takes at each sign the one that lowers the energy most, as if the defect could turn. Each charge is oriented and turned by itself, so the difference of two charges' printed slopes needn't be a level's. The values hold only for the printed form and its copies under the host's symmetry. Any form on an unlike site or along an unlike bond (basal instead of along c, or the reverse) wasn't strained, though it can lie close in energy and have slopes of the other sign.", "notes": ["At the charge -2: In the search this pair lay above its separated parts at every Fermi level, so it isn't bound, and would last only while they can't move."], "host_crystal": {"space_group": "P6_3mc", "a_b_c_Å": {"HSE06": [3.185, 3.185, 5.178], "DD-r²SCAN": [3.171, 3.171, 5.157], "r²SCAN": [3.184, 3.184, 5.184]}, "volume_per_atom_Å3": {"HSE06": 11.37, "DD-r²SCAN": 11.23, "r²SCAN": 11.38}, "bulk_modulus_GPa": {"HSE06": 199, "DD-r²SCAN": 209, "r²SCAN": 196}, "elastic_constants_in_HSE06_GPa": {"C11": 368, "C12": 134, "C13": 96, "C33": 402, "C44": 101, "C66": 117}, "band_gap_eV": {"HSE06": 3.22, "DD-r²SCAN": 3.81, "r²SCAN": 2.37}, "gap_under_pressure_meV_per_GPa": {"HSE06": 38.6, "DD-r²SCAN": 37.6, "r²SCAN": 35.7, "G₀W₀": 46.2}, "dipole_to_add_per_unit_charge_for_the_conduction_band_in_HSE06_eV": [5.9, 5.9, 11.2, 0.0, 0.0, 0.0]}, "states": [{"charge": 0, "net_spin_μB": 2, "structure_in_HSE06": {"point_group_within_0.04_Å": "m", "in_words": "One Zn has 4 N at 1.95 to 2.04 Å, and lies on a site of Ga, which in the perfect crystal has 4 neighbours at a mean 1.95 Å. One Mg has 4 N at 2.02 to 2.12 Å, and lies on a site of Ga, which in the perfect crystal has 4 neighbours at a mean 1.95 Å. The largest moments, in μB, are 0.56 on N, 0.23 on N, 0.23 on N and 0.10 on Zn.", "nearest_atoms_Å": ["Mg 0.78 0.45 1.28", "Zn -0.78 -0.45 -1.28", "N 0.82 0.47 -1.92", "N -0.99 -0.57 0.71", "N 2.42 -0.54 0.66", "N 0.74 2.37 0.66", "N -0.86 -2.39 -1.90", "N -2.50 0.45 -1.90", "N 0.72 0.42 3.33"]}, "Bader_charges_and_volumes_in_HSE06": "Zn +1.14 e and 10.4 Å³; Mg +1.68 e and 5.1 Å³; the perfect host's Ga +1.69 e and 9.1 Å³; the perfect host's N -1.69 e and 13.7 Å³", "elastic_dipole_eV": {"HSE06": [7.5, 5.5, 5.8, -1.0, -1.8, 1.7], "DD-r²SCAN": [7.9, 5.7, 6.0, -1.0, -1.8, 1.9], "r²SCAN": [4.6, 3.7, 6.1, -1.0, -1.7, 0.8]}, "relaxation_volume_Å3": {"HSE06": 5.0, "DD-r²SCAN": 5.0, "r²SCAN": 3.9}, "slopes_of_the_formation_energy": {"meV_per_%_of_biaxial_strain": {"(0 0 1)": {"HSE06": -103, "DD-r²SCAN": -107, "r²SCAN": -54}}, "meV_per_%_of_strain_under_uniaxial_stress": {"[1 0 0], [1 1 0]": {"HSE06": -48, "DD-r²SCAN": -50, "r²SCAN": -24}, "[0 1 0]": {"HSE06": -8, "DD-r²SCAN": -7, "r²SCAN": -6}}}}, {"charge": -1, "net_spin_μB": 1, "structure_in_HSE06": {"point_group_within_0.04_Å": "1", "in_words": "One Mg has 4 N at 2.01 to 2.09 Å, and lies on a site of Ga, which in the perfect crystal has 4 neighbours at a mean 1.95 Å. One Zn has 4 N at 1.99 to 2.06 Å, and lies on a site of Ga, which in the perfect crystal has 4 neighbours at a mean 1.95 Å. The largest moments, in μB, are 0.54 on N and 0.12 on N.", "nearest_atoms_Å": ["Mg 1.60 -0.01 -0.01", "Zn -1.60 0.01 0.01", "N -1.56 1.87 -0.69", "N -1.57 -0.05 2.01", "N 1.61 1.89 -0.70", "N -3.18 -1.02 -0.70", "N 1.61 -0.06 2.01", "N 3.25 -1.02 -0.69", "N -0.03 -1.09 -0.75"]}, "Bader_charges_and_volumes_in_HSE06": "Mg +1.69 e and 5.1 Å³; Zn +1.13 e and 10.4 Å³", "elastic_dipole_eV": {"HSE06": [1.7, 8.0, 9.8, 0.3, 0.2, 0.3], "DD-r²SCAN": [2.0, 8.1, 10.2, 0.3, 0.2, 0.3], "r²SCAN": [0.3, 6.6, 8.8, 0.3, 0.0, -0.3]}, "relaxation_volume_Å3": {"HSE06": 5.3, "DD-r²SCAN": 5.2, "r²SCAN": 4.3}, "relaxation_volume_with_the_Fermi_level_at_the_conduction_band_Å3": {"HSE06": -0.9, "DD-r²SCAN": -0.8, "r²SCAN": -1.4}, "slopes_of_the_formation_energy": {"meV_per_%_of_biaxial_strain": {"(0 0 1)": {"HSE06": -50, "DD-r²SCAN": -52, "r²SCAN": -27}}, "meV_per_%_of_strain_under_uniaxial_stress": {"[1 0 0]": {"HSE06": 25, "DD-r²SCAN": 24, "r²SCAN": 33}, "[1 1 0]": {"HSE06": -40, "DD-r²SCAN": -42, "r²SCAN": -27}, "[0 1 0]": {"HSE06": -35, "DD-r²SCAN": -34, "r²SCAN": -33}}}}, {"charge": -2, "net_spin_μB": 0, "structure_in_HSE06": {"point_group_within_0.1_Å": "m", "in_words": "One Mg has 4 N at 2.01 to 2.05 Å, and lies on a site of Ga, which in the perfect crystal has 4 neighbours at a mean 1.95 Å. One Zn has 4 N at 1.98 to 2.05 Å, and lies on a site of Ga, which in the perfect crystal has 4 neighbours at a mean 1.95 Å.", "nearest_atoms_Å": ["Mg -0.79 0.45 -1.29", "Zn 0.79 -0.45 1.29", "N -0.86 0.49 0.72", "N 0.89 -0.51 -1.96", "N 0.80 -2.38 0.63", "N 2.46 0.49 0.63", "N 0.81 -0.47 3.34", "N -0.79 2.39 -1.96", "N -2.46 -0.51 -1.96"]}, "Bader_charges_and_volumes_in_HSE06": "Mg +1.69 e and 5.0 Å³; Zn +1.12 e and 10.4 Å³", "elastic_dipole_eV": {"HSE06": [6.0, 5.9, 9.8, 0.2, -0.4, -0.1], "DD-r²SCAN": [6.0, 6.0, 10.0, 0.2, -0.4, -0.1], "r²SCAN": [4.9, 4.8, 9.3, 0.2, -0.4, -0.1]}, "relaxation_volume_Å3": {"HSE06": 5.8, "DD-r²SCAN": 5.6, "r²SCAN": 5.1}, "relaxation_volume_with_the_Fermi_level_at_the_conduction_band_Å3": {"HSE06": -6.5, "DD-r²SCAN": -6.4, "r²SCAN": -6.3}, "slopes_of_the_formation_energy": {"meV_per_%_of_biaxial_strain": {"(0 0 1)": {"HSE06": -72, "DD-r²SCAN": -71, "r²SCAN": -53}}, "meV_per_%_of_strain_under_uniaxial_stress": {"[1 0 0], [0 1 0]": {"HSE06": -25, "DD-r²SCAN": -25, "r²SCAN": -19}, "[1 1 0]": {"HSE06": -23, "DD-r²SCAN": -23, "r²SCAN": -16}}}}], "levels": [{"transition": "(0/-1)", "notes": ["These charges' lowest forms are different centres, on unlike sites, along unlike axes or with their parts exchanged. So this level and its shifts hold only if the defect can move from one to the other."], "above_the_valence_band_eV": {"HSE06": 0.27, "DD-r²SCAN": 0.47, "r²SCAN": 0.22}, "growth_of_its_distance_from_the_valence_band_meV_per_GPa": {"HSE06": 1, "DD-r²SCAN": 1, "r²SCAN": 2}, "growth_of_its_distance_from_the_conduction_band_meV_per_GPa": {"HSE06": 37, "DD-r²SCAN": 36, "r²SCAN": 33}}, {"transition": "(-1/-2)", "notes": ["These charges' lowest forms are different centres, on unlike sites, along unlike axes or with their parts exchanged. So this level and its shifts hold only if the defect can move from one to the other."], "above_the_valence_band_eV": {"HSE06": 1.06, "DD-r²SCAN": 1.32, "r²SCAN": 0.77}, "growth_of_its_distance_from_the_valence_band_meV_per_GPa": {"HSE06": 4, "DD-r²SCAN": 3, "r²SCAN": 5}, "growth_of_its_distance_from_the_conduction_band_meV_per_GPa": {"HSE06": 35, "DD-r²SCAN": 35, "r²SCAN": 30}}], "agreement_of_the_methods": "Each of the defect's volumes and slopes has 3 methods. Of the 18 that aren't close to zero, they agree on every sign, and their range is a median 27% of the largest size. They agree on the order of the charges' volumes.", "series_in_HSE06": {"hydrostatic_pressure": {"volume_change_%": [-1.5, 0.0, 1.5], "pressure_GPa": [3.09, 0.0, -2.88], "band_gap_eV": [3.341, 3.225, 3.11], "charge_0": {"change_in_formation_energy_meV": [92, 0, -96], "mean_distance_from_Zn_to_its_4_nearest_N_Å": [1.995, 2.009, 2.022], "mean_distance_from_Mg_to_its_4_nearest_N_Å": [2.036, 2.049, 2.063]}, "charge_-1": {"change_in_formation_energy_meV": [96, 0, -100], "mean_distance_from_Mg_to_its_4_nearest_N_Å": [2.032, 2.045, 2.057], "mean_distance_from_Zn_to_its_4_nearest_N_Å": [2.001, 2.015, 2.029]}, "charge_-2": {"change_in_formation_energy_meV": [106, 0, -109], "mean_distance_from_Mg_to_its_4_nearest_N_Å": [2.025, 2.038, 2.051], "mean_distance_from_Zn_to_its_4_nearest_N_Å": [2.014, 2.026, 2.038]}, "(0/-1)_between_different_centres_above_the_valence_band_eV": [0.274, 0.27, 0.266], "(-1/-2)_between_different_centres_above_the_valence_band_eV": [1.071, 1.062, 1.052]}, "biaxial_strain_on_(0 0 1)": {"strain_%": [-2.0, -1.0, 0.0, 1.0, 2.0], "stress_GPa": [-9.77, -4.71, 0.0, 4.37, 8.4], "volume_change_per_unit_strain": 1.52, "band_gap_eV": [3.321, 3.282, 3.225, 3.094, 2.944], "rise_of_the_valence_top_beyond_its_mean_slope_meV": [15, 4, 0, 62, 137], "charge_0": {"change_in_formation_energy_meV": [140, 87, 0, -116, -252], "mean_distance_from_Zn_to_its_4_nearest_N_Å": [1.978, 1.993, 2.009, 2.025, 2.041], "mean_distance_from_Mg_to_its_4_nearest_N_Å": [2.022, 2.036, 2.049, 2.063, 2.076]}, "charge_-1": {"change_in_formation_energy_meV": [54, 38, 0, -119, -266], "mean_distance_from_Mg_to_its_4_nearest_N_Å": [2.019, 2.031, 2.045, 2.057, 2.07], "mean_distance_from_Zn_to_its_4_nearest_N_Å": [1.989, 2.002, 2.015, 2.029, 2.046]}, "charge_-2": {"change_in_formation_energy_meV": [96, 60, 0, -200, -432], "mean_distance_from_Mg_to_its_4_nearest_N_Å": [2.01, 2.024, 2.038, 2.053, 2.068], "mean_distance_from_Zn_to_its_4_nearest_N_Å": [2.001, 2.013, 2.026, 2.039, 2.053]}, "(0/-1)_between_different_centres_above_the_valence_band_eV": [0.184, 0.222, 0.27, 0.266, 0.255], "(-1/-2)_between_different_centres_above_the_valence_band_eV": [1.104, 1.083, 1.062, 0.982, 0.896]}, "uniaxial_stress_along_[1 0 0]_unless_another_is_named": {"strain_%": [-1.0, 0.0, 1.0], "stress_GPa": [-3.15, 0.0, 3.02], "volume_change_per_unit_strain": 0.52, "band_gap_eV": [3.206, 3.225, 3.166], "rise_of_the_valence_top_beyond_its_mean_slope_meV": [39, 0, 36], "charge_0": {"direction": ["[0 1 0]", null, "[1 0 0]"], "change_in_formation_energy_meV": [3, 0, -60], "mean_distance_from_Zn_to_its_4_nearest_N_Å": [2.004, 2.009, 2.016], "mean_distance_from_Mg_to_its_4_nearest_N_Å": [2.045, 2.049, 2.052]}, "charge_-1": {"direction": ["[1 0 0]", null, "[1 1 0]"], "change_in_formation_energy_meV": [-68, 0, -80], "mean_distance_from_Mg_to_its_4_nearest_N_Å": [2.041, 2.045, 2.049], "mean_distance_from_Zn_to_its_4_nearest_N_Å": [2.01, 2.015, 2.02]}, "charge_-2": {"direction": ["[1 1 0]", null, "[1 0 0]"], "change_in_formation_energy_meV": [-57, 0, -99], "mean_distance_from_Mg_to_its_4_nearest_N_Å": [2.033, 2.038, 2.043], "mean_distance_from_Zn_to_its_4_nearest_N_Å": [2.022, 2.026, 2.03]}, "(0/-1)_between_different_centres_above_the_valence_band_eV": [0.199, 0.27, 0.25], "(-1/-2)_between_different_centres_above_the_valence_band_eV": [1.072, 1.062, 1.043]}}, "run_times": ["HSE06 relaxation and search for lower states of the perfect supercell, in the DFT code (300 atoms): 44 s on one H100.", "HSE06 relaxation and search for lower states, in the DFT code, 3 runs (300 atoms): 57 to 96 s each on one H100.", "HSE06 relaxations and searches for lower states under strain of the perfect supercell, in the DFT code, 5 runs (300 atoms): 83 to 145 s each on one H200.", "HSE06 relaxations and searches for lower states under strain, in the DFT code, 3 runs (300 atoms): 347 to 410 s each on one H100.", "DD-r²SCAN relaxation and search for lower states of the perfect supercell, in the DFT code (300 atoms): 58 s on one H200.", "DD-r²SCAN relaxation and search for lower states, in the DFT code, 3 runs (300 atoms): 71 to 90 s each on one H100.", "r²SCAN relaxation and search for lower states of the perfect supercell, in the DFT code (300 atoms): 103 s on 32 vCPUs (AMD EPYC).", "r²SCAN relaxation and search for lower states, in the DFT code, 3 runs (300 atoms): 176 to 363 s each on 32 vCPUs (AMD EPYC 9755)."]}